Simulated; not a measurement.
{"formula": "Eu(NH3)2Br2", "space_group": "C2/m", "property": "orbital make-up of the electronic states", "method": {"name": "r²SCAN+rVV10, with Löwdin's projections of the states", "program": "our DFT code", "known_error": "In our tests on 61 crystals, our DFT code and VASP agreed within 0.05 eV on a centre and 1 point on a share nine times in ten, but another choice of orbitals often changes a share by 10 to 60% of itself, and typically moves a centre by 0.1 eV, or by 0.3 for an early metal's d and 0.7 for a metal's p."}, "notes": ["Our DFT code projects the states on free atoms' orbitals, made orthogonal by Löwdin's method, and our own script averages over energy, so counts and shares are approximate.", "A shell's centre is the mean energy of the middle 80% of its filled states, over all its element's atoms, and its marks are the means around their 10% and 90% points. Its count includes its share of the bonds, so a formally empty shell has one too.", "What a shell has below the lowest energy that is counted, as in the 2s bands of N, O and F, is left out, so its count can be short.", "Energies are from the valence-band top, and states are counted down to −12 eV. A shell may have gaps between its marks, so its centre is a mean and needn't be a level. Weight in a distant band can pull a mark far out, and the centre too.", "The shares of the highest filled and the lowest empty state are means over any states that are degenerate with them. Those within 0.3 eV can differ, since a flatter band nearby can outweigh that state.", "The d shell of Eu is wide enough to take in part of the neighbours' states, so its weight in the filled states can be too high.", "These states are calculated without spin–orbit coupling, which would split Br 4p and Eu 4f.", "The remaining notes are on the crystal's structure and ground state.", "r²SCAN can make the volume of a compound of divalent Eu 5% too small.", "r²SCAN puts europium's filled 4f states too high, so the real gap may be much wider than r²SCAN's.", "r²SCAN+rVV10 can choose the wrong magnetic order, or give one to a crystal that really has none."], "caution": "Some of these results are doubtful; see the notes after them.", "values": {"filled_shells": {"Eu 5d": {"electrons_per_atom": 0.8, "centre_eV": -5.18, "lower_mark_eV": -6.8, "upper_mark_eV": -4.6}, "Eu 4f": {"electrons_per_atom": 7.0, "centre_eV": -0.11, "lower_mark_eV": -0.2, "upper_mark_eV": 0.0}, "N 2p": {"electrons_per_atom": 4.3, "centre_eV": -8.17, "lower_mark_eV": -9.9, "upper_mark_eV": -4.9}, "H 1s": {"electrons_per_atom": 0.5, "centre_eV": -9.79, "lower_mark_eV": -9.9, "upper_mark_eV": -8.8}, "Br 4p": {"electrons_per_atom": 5.5, "centre_eV": -4.87, "lower_mark_eV": -5.6, "upper_mark_eV": -4.4}}, "shares_within_0.3_eV_of_the_valence_band_top_percent": {"Eu 4f": 99}, "shares_within_0.3_eV_of_the_conduction_band_bottom_percent": {"H 1s": 24, "Br 4p": 2, "N 2p": 1, "Eu 5d": 1, "the rest": 73}, "shares_of_the_highest_filled_state_percent": {"Eu 4f": 98, "N 2p": 1, "Br 4p": 1, "the rest": 1}, "shares_of_the_lowest_empty_state_percent": {"H 1s": 23, "Br 4p": 1, "the rest": 76}, "other_spins_edge_below_the_valence_band_top_eV": 4.22, "other_spins_edge_above_the_conduction_band_bottom_eV": 0.14, "top_and_bottom_have_opposite_spins": false}, "structure": {"cell": {"a": 13.477, "b": 4.442, "c": 6.116, "beta": 97.37}, "sites": [["Eu", "2a", 0, 0, 0], ["N", "4i", 0.1376, 0, 0.3461], ["H", "4i", 0.2066, 0, 0.2943], ["H", "8j", 0.1351, 0.1817, 0.447], ["Br", "4i", 0.3872, 0, 0.1916]], "relaxed_in": "r²SCAN+rVV10", "starting_structure": "a guess, made by putting other elements into another crystal's structure, and relaxing or resizing it with learned potentials"}, "ground_state": {"method": "r²SCAN+rVV10", "program": "our DFT code", "energy_above_hull_meV_per_atom": 0, "magnetic_order": "ferromagnetic", "kind_of_order_is_decided_in_this_method": false}, "notes_on_the_results": {"notes": ["The rest of the states lies in shells that aren't named, such as most elements' outer s, or in no orbital, as between the atoms. At the conduction-band bottom it is so large that the named shells are a poor description. Most metals' empty p shells aren't projected on, so their neighbours' counts and shares take in part of that weight.", "The remaining notes are on the crystal's structure and ground state.", "The magnetic order is undecided, since the lowest states are too close to rank with confidence.", "The gap depends on the order: in r²SCAN+rVV10 and on the same k-points, another state, with opposed spins and no net moment, has a gap that is 0.07 eV wider."]}, "run_times": {"this_property": ["Our DFT code, r²SCAN+rVV10 single point with density of states (11 atoms, 245 k-points, 1,521-point k-mesh for the density of states, spin-polarised): 60 s on 16 vCPUs (Intel Xeon)."]}}